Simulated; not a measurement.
{"formula": "Ag2SiTe3", "space_group": "Cc", "property": "surface energy and band edges", "of": {"face": "(0 0 1)", "terminations": ["half a plane of Te, with Ag at 2.29 Å beneath it as cut", "half a plane of Te, with Te at 0.19 Å and Te at 0.45 Å beneath it as cut"]}, "method": {"name": "r²SCAN+rVV10 on a slab", "program": "dft"}, "notes": ["The cut leaves half of one plane on each side, and a face that ends in a whole plane can have very different values.", "The cut breaks 6.0 Ag–Te (2.75 to 2.92 Å) and 2.0 Si–Te (2.60 to 2.62 Å) bonds per nm², for the two new faces together.", "The slab's two sides differ, so its energy and stress are their means, and any pair of numbers is in the order of the terminations.", "The slab is bare and stoichiometric. A learned potential (PET-OMat) chose its cut.", "The values leave out spin–orbit coupling.", "The remaining notes are on the crystal's structure and ground state.", "r²SCAN+rVV10 puts Cu's and Ag's filled d levels too high, so such a compound's gap is typically 0.6 to 1.1 eV too narrow, and can close.", "With spin–orbit coupling a gap in r²SCAN+rVV10 is usually too narrow, so it needn't be nearer the real one than the gap without."], "caution": "Some of these results are doubtful; see the notes after them.", "values": {"mean_surface_energy_J_per_m2": null, "ionisation_energy_eV": null, "electron_affinity_eV": null}, "structure": {"cell": {"a": 7.431, "b": 13.48, "c": 7.399, "beta": 105.87}, "sites": [["Ag", "4a", 0, 0.0958, 0], ["Ag", "4a", 0.0325, 0.2654, 0.5385], ["Si", "4a", 0.0421, 0.42, 0.0421], ["Te", "4a", 0.3884, 0.4161, 0.1143], ["Te", "4a", 0.3988, 0.0695, 0.1777], ["Te", "4a", 0.4135, 0.2321, 0.6507]], "relaxed_in": "r²SCAN+rVV10", "starting_structure": "a guess, made by putting other elements into another crystal's structure, and relaxing or resizing it with learned potentials", "slab": {"atoms": 72, "thickness_A": 21.4, "surface_cell": {"a": 7.7, "b": 13.03, "gamma": 87.7}}}, "ground_state": {"method": "r²SCAN+rVV10", "program": "dft", "energy_above_hull_meV_per_atom": 21, "magnetic_order": "none"}, "notes_on_the_results": {"notes": ["As cut, the slab has an electric field inside, from a polar cut or from charge that passes between its sides, and it wasn't relaxed. Another termination of this face needn't have one. Such a field tilts a slab's levels, and makes its energy depend on its thickness. So its figures are unreliable, and none is given as a value.", "The remaining notes are on the crystal's structure and ground state.", "Another structure of this formula, one built by analogy with a form of Ag₂SiS₃, in space group P2_1/c, lies 6 meV per atom below the crystal."], "on_the_method": {"known_error": "None applies, since it gives no value."}}, "run_times": {"this_property": ["The learned potential PET-OMat, first guess at the structure, which DFT may not use (12 atoms): 12 s on 4 vCPUs (Intel Xeon).", "The learned potential PET-OMat, screening and relaxations of candidate slabs, 5 runs (at most 128 atoms): from 61 s (1 face) to 8.2 min (14 faces) on 16 vCPUs, summing to 15 min.", "r²SCAN+rVV10 single point, 31 runs: from 14 s (24 atoms, 6 k-points, cell with vacuum) to 5.6 min (60 atoms, 48 k-points, cell with vacuum) on 16 vCPUs (AMD EPYC), summing to 51 min.", "r²SCAN+rVV10 single point, 3 runs (12 atoms): from 28 s to 40 s (both of those: 80 k-points) on 4 vCPUs (AMD EPYC), summing to 1.8 min.", "r²SCAN+rVV10 relaxation in a fixed cell, 8 runs (cell with vacuum): from 54 s (24 atoms, 9 k-points, 9 steps) to 4.3 min (60 atoms, 20 k-points, 6 steps) on 16 vCPUs (AMD EPYC), summing to 15 min.", "r²SCAN+rVV10 single point with band energies, 3 runs (cell with vacuum): from 77 s (36 atoms, 16 k-points, bands at 20 k-points) to 4.7 min (60 atoms, 48 k-points, bands at 17 k-points) on 16 vCPUs (AMD EPYC), summing to 7.3 min.", "r²SCAN+rVV10 single point with band energies, 2 runs (12 atoms, bands at 1 k-point): 19 s (45 k-points) and 24 s (4×4×4 k-mesh) on 4 vCPUs (AMD EPYC).", "HSE06 single point with band energies (12 atoms, 45 k-points, bands at 4 k-points): 71 s on 16 vCPUs (AMD EPYC).", "HSE06 single point, 2 runs: 3.1 min (12 atoms, 45 k-points) and 12 min (24 atoms, 6 k-points, cell with vacuum) on 16 vCPUs (AMD EPYC).", "Together these used 28 vCPU-hours.", "These runs were for 10 cuts of its faces together."]}}